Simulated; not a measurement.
{"formula": "Ba3AgPdO6", "space_group": "R-3c", "property": "Bader charges", "method": {"name": "r²SCAN, with Bader's analysis of the density", "program": "our DFT code", "known_error": "In our tests on over 100 crystals, our DFT code's and VASP's mean charges of an element differed by 0.01 e in the median, and by about 0.3 e at most, in perchlorates, where our DFT code's match a calculation with all the electrons."}, "notes": ["A Bader charge is not an oxidation state: in a salt it's usually smaller, and in an alloy it also counts how the atoms share the space.", "Our own script averages the atoms' charges, and gives any maximum of the density on a bond between two like atoms of a non-metal or metalloid to those atoms.", "Electrons between the atoms, as in an electride, count as an atom's unless the density has a maximum there.", "The remaining notes are on the crystal's structure and ground state.", "Without a U, r²SCAN can turn an insulating oxide or halide with moments into a metal.", "r²SCAN can give a metal moments that are too large, or that the real one lacks, and can choose the wrong order."], "caution": "The crystal's structure or ground state is in some doubt; see the notes after the results.", "values": {"mean_charges_e": {"Ag": 0.73, "Ba": 1.56, "Pd": 1.43, "O": -1.14}, "mean_basin_volumes_Å3": {"Ag": 18.4, "Ba": 22.8, "Pd": 10.5, "O": 13.1}}, "structure": {"cell": {"a": 10.071, "c": 12.023}, "sites": [["Ag", "6a", 0, 0, 0.25], ["Ba", "18e", 0.3585, 0, 0.25], ["Pd", "6b", 0, 0, 0], ["O", "36f", 0.0156, 0.1673, 0.3984]], "relaxed_in": "r²SCAN", "starting_structure": "a guess, made by putting other elements into another crystal's structure, and relaxing or resizing it with learned potentials"}, "ground_state": {"method": "r²SCAN", "program": "our DFT code", "energy_above_hull_meV_per_atom": 13, "magnetic_order": "ferromagnetic", "kind_of_order_is_decided_in_this_method": false}, "notes_on_the_results": {"notes": ["The remaining notes are on the crystal's structure and ground state.", "The magnetic order is undecided, since the lowest states are too close to rank with confidence.", "The Ag ions lie on a symmetry axis and, by a rough count from the net moment, may have their d level partly filled. Uniform strains that split it led to no clearly lower state, but no run started from a Jahn–Teller distortion that alternates from ion to ion. So r²SCAN could have missed a gap that needs such a distortion, or an order of the orbitals or charges.", "The ground state's Fermi level lies about 0.3 eV below a gap of about 1.5 eV, with 2 holes between them for every 22 atoms."]}, "run_times": {"this_property": ["Our DFT code, r²SCAN single point with Bader charges (22 atoms, 256 k-points, spin-polarised): 51 s on 16 vCPUs (AMD EPYC)."]}}